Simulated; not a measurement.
{"reaction": "Ir(acac)(CO)2 + SiH2I2 → IrI(CO)2 + SiH2IOC(CH3)(CHC(CH3)(O))", "what": "Exchange of ligands in the gas: acac on Ir changes places with I on the Si of SiH2I2.", "abbreviations": {"acac": "acetylacetonate, C5H7O2"}, "about": "One reaction of two uncharged molecules in the gas. The first is a precursor for atomic layer or chemical vapour deposition, a fragment of one or the product of its earlier exchanges, and the other a co-reactant, etchant, by-product or radical that it may meet. Such reactions run where doses overlap, and are only analogues of those on a surface. The reaction was listed by rule, so the same pair may react faster in another way, and its molecules may never have been made. Each is taken as a monomer, though some, such as BH3 and many of Al's, dimerise. Formulas show which atoms are joined, and no multiple bonds.", "method": {"program": "PySCF 2.15.1, in Gaussian basis sets with density fitting. Elements beyond Kr have scalar-relativistic core potentials, and lighter ones no relativity.", "search": "The learned potential OrbMol-v2 searched each molecule's shapes, conformers and spins. It sought the path from random guesses with the bonds half made, and by drawing the free molecules together, and followed each saddle down on both sides. Isomers of one complex are taken to interconvert freely.", "structures": "The lowest few forms of each molecule and the lowest path's saddles were relaxed in ωB97X-D3(BJ), in def2-TZVP with def2-SVP on C and H. So were that path's intermediates, and the reactants' complex and the deepest one where the potential binds them by over 34 kJ/mol, in one whole spin. That functional also gave the harmonic vibrations (by finite differences), the dipoles, the Mayer bond orders and the Hirshfeld charges, whose free atoms are spherical, spin-restricted Hartree–Fock ones.", "energies": "Single points on those structures in def2-TZVPD, with no counterpoise correction. ωB97M-V is the main method, and each molecule has the spin that is lowest in it. Open shells are unrestricted, and so is a singlet saddle, pair's complex or molecule with a partly filled d shell, where ωB97X-D3(BJ) finds that lower. Those states were tested for stability only in that functional, from which the others start. The d⁰ molecules of Cr, Ru and Os were tested too, unless a doubt says otherwise, but are taken as open shells only where all four functionals prefer that by 8 kJ/mol or more, since exact exchange favours it. Other singlet molecules are restricted and untested. r²SCAN has no exact exchange, and usually puts barriers too low. Spin–orbit coupling is left out, but for the levels of free O, OH and halogen atoms, which are from separate first-order PBE0 runs in our DFT code.", "thermal_terms": "Ideal gases at 1 bar, of rigid rotors with unscaled harmonic vibrations, each in one conformer. The entropy of modes under about 100 cm⁻¹ is damped by Grimme's formula. All the methods share these terms.", "rates": "Transition-state theory from the free reactants over each saddle, with Eckart's tunnelling. That is in series with their meeting, as hard spheres 5 Å across, and with the products' parting, by detailed balance with such a meeting (or for a single product, with its falling apart at kT/h). They're forward rates, in the limit of high pressure, with any complex in a steady state. An error of 10 kJ/mol changes one eightfold at 300 °C. The shared entropies' error can be tenfold too, and isn't in the spread."}, "known_errors": ["Against measurements on small molecules, ωB97M-V missed three of our five marks. Its reaction enthalpies are off by 7 kJ/mol on average (8%) in 27 cases with no transition metal, which passed, and by 20 (24%) in 14 with one, which missed. Its 16 rates of abstraction are off threefold on average, which passed. Its 12 other rates are off twentyfold, and their changes between like cases by 106%, which missed. The worst are its only two of transition metals: Ti(NMe2)4 with NH3 is ten million times too slow, for no known reason, and Fe(CO)4 with H2, which changes spin, 20,000 times too fast. Its 20 activation energies are off by 7 kJ/mol (42%), which missed. In that order CCSD(T), which lacks that Ti case, is off by 6%, 16%, elevenfold, eightfold and 21%. Four more cases have no calculated rate. Nearly all the rates are of silanes and germanes, and none is of Mo, W, Ru, Rh or Ir, nor of an exchange between centres, a silylation, an addition to an oxo or a transfer of O.", "In 47 random cases with a rate, most of them small, a separate search from other random starts gave one over ten times higher in 1 (2%), by 300,000 times, and over ten times lower in 2.", "DFT refines only the potential's lowest saddle for a stage, unless that fails. "], "molecules": {"Ir(acac)(CO)2": {"spin": "singlet", "reacting_bonds": ["Ir–O 2.04 Å, order 0.47; summed over that group's 2 donor atoms, 0.94"], "charges_e": ["Ir +0.09"], "dipole_D": 4.24, "symmetry_number": 2}, "SiH2I2": {"spin": "singlet", "reacting_bonds": ["Si–I 2.41 Å, order 1.18"], "charges_e": ["Si +0.24"], "dipole_D": 0.84, "symmetry_number": 2}, "IrI(CO)2": {"spin": "singlet", "reacting_bonds": ["Ir–I 2.52 Å, order 1.04"], "charges_e": ["Ir +0.05"], "dipole_D": 1.13, "symmetry_number": 1}, "SiH2IOC(CH3)(CHC(CH3)(O))": {"spin": "singlet", "reacting_bonds": ["Si–O 1.72 Å, order 0.88; summed over that group's 2 donor atoms, 1.44"], "charges_e": ["Si +0.33"], "dipole_D": 8.19, "symmetry_number": 1}}, "reaction_enthalpy_at_298_K_kJ_mol": {"ωB97M-V": 64.3, "PW6B95-D3(BJ)": 59.5, "PBE0-D3(BJ)": 64.7, "r²SCAN-D4": 66.2, "range": "6.7 kJ/mol, 11% of their mean size", "signs": "agree"}, "of_which_zero_point_kJ_mol": -0.1, "reaction_entropy_at_298_K_J_mol_K": 31.6, "ωB97M-V_reaction_free_energy_at_1_bar_kJ_mol": {"100 °C": 52.6, "200 °C": 49.6, "300 °C": 46.6, "400 °C": 43.7}, "paths": [{"whole_spin": "singlet", "tries": 240, "path": "The lowest found. A lower one may exist.", "stages": [{"saddle_between": "the reactants' complex and an intermediate with both the old and the new bonds, by descents on the potential, whose saddle is like this one", "imaginary_mode_cm-1": "57i", "enthalpy_over_the_free_reactants_at_298_K_kJ_mol": {"ωB97M-V": 65.2, "PW6B95-D3(BJ)": 67.2, "PBE0-D3(BJ)": 67.0, "r²SCAN-D4": 75.3, "range": "10.1 kJ/mol, 15% of their mean size", "signs": "agree"}, "of_which_zero_point_kJ_mol": 0.7, "entropy_at_298_K_J_mol_K": -181.6, "parting": ["Ir–O 2.09 Å, order 0.37; summed over that group's 2 donor atoms, 0.46", "Si–I 2.49 Å, order 0.94"], "forming": ["Ir–I 2.76 Å, order 0.39", "Si–O 2.00 Å, order 0.42"], "charge_on_the_first_reactants_atoms_e": 0.08, "structure_Å": "Ir 0.00 0.00 0.00; C -0.22 -4.41 0.83; H 0.51 -4.51 0.01; H 0.15 -4.96 1.71; H -1.16 -4.86 0.49; C -0.43 -2.95 1.12; O -0.80 -2.21 0.11; C -0.27 -2.44 2.39; H -0.03 -3.14 3.19; C -0.56 -1.09 2.77; C -0.83 -0.79 4.22; H -0.36 0.17 4.50; H -1.92 -0.69 4.35; H -0.47 -1.59 4.89; O -0.63 -0.11 1.99; C 0.57 0.10 -1.75; O 0.91 0.14 -2.84; C 1.45 1.01 0.51; O 2.32 1.67 0.84; I -2.62 -0.11 -0.88; Si -2.43 -2.60 -0.99; H -2.91 -3.38 0.16; H -1.52 -3.12 -2.03; I -4.56 -2.87 -2.33"}, {"saddle_between": "an intermediate with both the old and the new bonds and the products' complex, by descents on the potential, whose saddle is like this one", "imaginary_mode_cm-1": "117i", "enthalpy_over_the_free_reactants_at_298_K_kJ_mol": {"ωB97M-V": 60.8, "PW6B95-D3(BJ)": 57.4, "PBE0-D3(BJ)": 59.9, "r²SCAN-D4": 68.3, "range": "10.9 kJ/mol, 18% of their mean size", "signs": "agree"}, "of_which_zero_point_kJ_mol": 0.8, "entropy_at_298_K_J_mol_K": -176.5, "parting": ["Ir–O 2.11 Å, order 0.33", "Si–I 2.67 Å, order 0.71"], "forming": ["Ir–I 2.65 Å, order 0.56", "Si–O 1.78 Å, order 0.72"], "charge_on_the_first_reactants_atoms_e": 0.09, "structure_Å": "Ir 0.00 0.00 0.00; C -0.92 -4.07 1.35; H -1.93 -4.22 0.94; H -0.18 -4.43 0.63; H -0.85 -4.63 2.30; C -0.73 -2.59 1.58; O -0.04 -1.98 0.73; C -1.37 -2.00 2.72; H -2.15 -2.58 3.20; C -0.98 -0.82 3.32; C -1.68 -0.29 4.53; H -0.99 -0.30 5.39; H -1.95 0.77 4.35; H -2.58 -0.86 4.77; O 0.03 -0.14 2.83; C -1.61 -0.33 -0.87; O -2.59 -0.54 -1.42; C 0.10 1.67 -0.74; O 0.17 2.72 -1.20; I 3.75 1.17 4.31; Si 1.34 0.76 3.62; H 0.84 2.14 3.53; H 1.09 0.09 4.91; I 2.35 0.42 1.16"}], "lowest_complexes_found": [{"what": "the products' complex", "enthalpy_over_the_free_reactants_at_298_K_kJ_mol": {"ωB97M-V": -94.3, "PW6B95-D3(BJ)": -95.1, "PBE0-D3(BJ)": -89.0, "r²SCAN-D4": -74.3, "range": "20.8 kJ/mol, 24% of their mean size", "signs": "agree"}, "entropy_at_298_K_J_mol_K": -173.6, "parting": ["Ir–O 3.59 Å, order 0.00", "Si–I 3.81 Å, order 0.05"], "forming": ["Ir–I 2.65 Å, order 0.68", "Si–O 1.71 Å, order 0.90; summed over that group's 2 donor atoms, 1.63"], "other_bonds_between_the_two": ["Ir–I 2.67 Å, order 0.53"], "charge_on_the_first_reactants_atoms_e": 0.09}, {"what": "an intermediate with both the old and the new bonds", "enthalpy_over_the_free_reactants_at_298_K_kJ_mol": {"ωB97M-V": 60.3, "PW6B95-D3(BJ)": 58.6, "PBE0-D3(BJ)": 60.4, "r²SCAN-D4": 69.7, "range": "11.1 kJ/mol, 18% of their mean size", "signs": "agree"}, "entropy_at_298_K_J_mol_K": -165.7, "parting": ["Ir–O 2.10 Å, order 0.35", "Si–I 2.55 Å, order 0.86"], "forming": ["Ir–I 2.67 Å, order 0.52", "Si–O 1.84 Å, order 0.61"], "charge_on_the_first_reactants_atoms_e": 0.07}]}], "rates": {"°C": [100, 200, 300, 400], "log10_rate_constant_cm3_per_molecule_and_s": {"ωB97M-V": [-25.2, -23.2, -21.9, -21.0], "PW6B95-D3(BJ)": [-25.4, -23.4, -22.0, -21.1], "PBE0-D3(BJ)": [-25.4, -23.4, -22.0, -21.1], "r²SCAN-D4": [-26.6, -24.3, -22.8, -21.7], "range": [1.4, 1.1, 0.9, 0.7]}, "ωB97M-V_log10_chance_per_collision": [-15.5, -13.5, -12.3, -11.4], "ωB97M-V_limited_at_300_°C_by": "a saddle", "ωB97M-V_tunnelling_factor_at_the_highest_saddle": [1.0, 1.0, 1.0, 1.0]}, "run_times": ["search over shapes, conformers and spins, with the learned potential OrbMol-v2, 4 runs (5 to 19 atoms): 13 to 107 s each on 4 vCPUs (AMD EPYC, Intel Xeon).", "ωB97X-D3(BJ) relaxations and vibrations, and single points in four functionals, in PySCF, 2 runs (6 to 19 atoms): 1,615 to 2,070 s each on 16 vCPUs (AMD EPYC).", "ωB97X-D3(BJ) relaxations and vibrations, and single points in four functionals, in PySCF (5 atoms): 118 s on 4 vCPUs (AMD EPYC).", "ωB97X-D3(BJ) relaxations and vibrations, and single points in four functionals, in PySCF (18 atoms): 1,119 s on 8 vCPUs (Intel Xeon).", "search for a reaction's path, with the learned potential OrbMol-v2, 2 runs (24 atoms): 1,242 to 1,593 s each on 16 vCPUs (AMD EPYC).", "ωB97X-D3(BJ) saddle search and vibrations, and single points in four functionals, in PySCF, 2 runs (24 atoms): 2,479 to 2,909 s each on 32 vCPUs (AMD EPYC).", "ωB97X-D3(BJ) relaxation of a complex, its vibrations, and single points in four functionals, in PySCF, 2 runs (24 atoms): 3,730 to 3,743 s each on 32 vCPUs (AMD EPYC)."]}